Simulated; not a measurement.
{"film": "amorphous In–Zn oxide (In:Zn = 1:1)", "defect": "an added H₂ molecule", "series": "H₂ molecules in amorphous In–Zn oxide (In:Zn = 1:1), from site to site", "method": "Plane-wave PAW DFT in our DFT code, at the one k-point (¼, ¼, ¼) and at the film's own fixed lattice. r²SCAN found the structures, with the middle of a smooth cutoff at 330 eV in the searches and then at 540 eV. HSE06, DD-PBE0 and HISS are single points at those structures, at 510 eV. DD-PBE0 has 1/ε∞ = 0.248 of exact exchange, by the film's calculated ε∞, and HISS is a double range-separated hybrid. An even number of electrons was relaxed without spin, and then tested for a lower magnetic state in r²SCAN, but in the hybrids only at saddles with a narrow gap. \"HSE06, relaxed\" is no single point, but has each structure converged again in HSE06. At each charge DFT relaxed starting structures about the site, and for a full shell that stayed there a learned potential proposed more. The lowest form at the site was taken, which needn't be the lowest in the cell. Where hops were searched, it then settled, step by step, into any lower minimum that it reaches with its electrons kept, either over less than 0.2 eV or, if that minimum is no hop away, by a way no higher than its lowest hop. Values are for the settled form unless they say otherwise. Only intact H₂ was searched, and a split pair may lie lower. Its turning is treated as a harmonic vibration, which is crude in a wide void. A hop moves an O or H by over 1.5 Å to another site, or changes what an H is bonded to. It keeps any trapped electrons at every minimum and saddle on its way, and in r²SCAN has a barrier back of at least 0.15 eV. Its barrier is r²SCAN's highest saddle over the start, with no zero-point energy or correction for images. Where it has several, those within 0.1 eV of that one were tested too, and some lower ones, as where its prefactor is large. Its rate adds the waiting time over any of them that lengthens the wait by a quarter or more in some method. An untested one may still be the slowest. A rate is along that one way, and counts no time in any minimum but the start. A hop's end may fall further. A single hop may be undone, so these aren't the activation energies of diffusion. Climbing-image nudged elastic bands (NEBs) ran towards the likeliest neighbouring minima. A saddle was sought at each hump, and any that converged was relaxed down both sides, until saddles, or NEBs with no hump, joined the two ends, or a few rounds had run. The lowest hops found are given, with each sort of end in turn. Rates are from harmonic transition-state theory with quantum modes and no thermal expansion, times Skodje and Truhlar's tunnelling factor for a parabolic barrier. A prefactor is one saddle's rate divided by exp(−barrier/kT), so it includes the zero-point energy, which the barrier leaves out. Every method's rate has r²SCAN's prefactor, in which any other mode within 15 cm⁻¹ of zero counts as 15. The modes are the whole cell's, at the lower cutoff. Structures and charges are r²SCAN's. In, Ga and Zn count as bonded to O within 2.65, 2.35 and 2.5 Å, and to H within 2.45, 2.2 and 2.25. A bond to O is broken or made if it passes that by 0.15 Å on both sides. Coordinates are in Å from the O, the vacant site, the H or the middle of two H.", "film's_making": "The film is modelled by 7 cubic, periodic and stoichiometric cells of 162 atoms, with no surface and no hydrogen of their own. A learned potential cooled each from a melt, at 10 K/ps from 1,900 to 700 K, at no pressure. 5 more of this film's cells were dropped for beginning to crystallise. r²SCAN relaxed the cells to zero pressure, though a cube keeps a shear stress of about 1 GPa, and aged them: it put a vacancy (neutral, and +2) or a proton at each O, or a hydride beside each metal atom, relaxed, undid that and relaxed again, and kept any form that was over 0.04 eV lower with no O–O or metal–metal bond. A wider search can still find lower ones. A sputtered or ALD film isn't made so, and its structure may differ.", "known_errors": "At 34 sites r²SCAN's search was repeated with twice the effort and another seed. Of their 50 lowest barriers, 37 stayed within 0.05 eV. The rest moved by a median of 24%, and three several-fold, mostly as the defect began in another form. At the full cutoff and with opposite finite differences, 12 hops' r²SCAN prefactors moved by 0.08 of a decade (root mean square; 20%), but the harmonic approximation itself wasn't tested. Converged again in cells eight times as large, in r²SCAN at the lower cutoff, 61 barriers moved by 0.10 eV (root mean square; 12% of their mean), and most where the defect rearranges the film widely. Nine more had saddles whose filled level lay over r²SCAN's conduction edge or within 0.3 eV of it, and at least four of those ionised. Even with their electrons kept at the defect, the nine fell by 25% on average (17% in HSE06 at those structures), and two by over 75%. At the same structures, 31 r²SCAN barriers differed in VASP by 0.05 eV (root mean square; 6%). Against the RPA at the same structures, 36 barriers of defects with H were on average 12% lower in r²SCAN, and 7 to 8% in HSE06 and DD-PBE0, while HISS's scattered by 12%. For 24 of bare vacancies, the root mean square difference was 5% in HSE06 and DD-PBE0, 10% in r²SCAN and 14% in HISS.", "lab_check": "We found no measured barrier or rate that is known to be this defect's, so these values are unchecked. Models of films' anneals and transistors' drift that were built on like calculations have missed their tests against measurements.", "cell": {"atoms": "In36 Zn36 O90", "side_Å": 12.78, "film's_density_g/cm³": 6.32}, "site": "cell 6, site 138, an O that was chosen beside its cell's widest void", "charges": [{"charge": "0", "start": {"hydrogen_is": "H₂", "hydrogen": [{"nearest_O_Å": 2.377, "other_H_Å": 0.75, "Bader_charge_e": 0.01}, {"nearest_O_Å": 2.412, "other_H_Å": 0.75, "Bader_charge_e": -0.02}]}, "search": "33 relaxations at neighbouring places, 27 NEBs and 29 saddles", "hops": [{"hop": "from H₂ to one H on metal and a hydroxyl", "saddles_on_the_way": 1, "H_moves_Å": [0.75, 0.56], "film's_change": {"furthest_move": "O by 0.64 Å", "move_over_0.5_Å": "1 O", "bonds_broken": "1 In–O"}, "saddle": {"its_unstable_mode_moves_most": "H", "hydrogen": [{"nearest_O_Å": 1.271, "next_O_Å": 2.74, "between_those_O_Å": 3.08, "nearest_O's_metals": "Zn at 2.01 Å (4 O), In at 2.12 Å (5 O), In at 2.20 Å (5 O)", "other_H_Å": 0.972, "Bader_charge_e": 0.39}, {"nearest_O_Å": 2.242, "its_metals": "Zn at 1.88 Å (4 O)", "other_H_Å": 0.972, "Bader_charge_e": -0.41}], "atoms_within_3.5_Å_of_the_moving_H_xyz": "H 0.00 0.00 0.00; H -0.79 -0.02 -0.57; O 1.01 -0.06 0.77; Zn 2.49 0.05 -0.57; In 0.80 -1.96 1.69; Zn -1.33 0.34 -2.33; O -0.20 -2.73 -0.17; Zn -2.00 -1.98 -0.31; In 1.08 1.71 2.08; O -1.67 1.78 1.59; O -0.51 2.25 -1.89; Zn -1.46 2.71 -0.27; O 1.61 2.62 0.24; Zn 0.54 -2.34 -1.98; O 2.40 -1.74 -1.42; O -2.82 -1.13 1.25; O 0.12 -0.82 -3.24; In -1.81 0.03 2.82", "imaginary_wavenumber_cm⁻¹": 737}, "end": {"hydrogen_is": "one H on metal and a hydroxyl", "hydrogen": [{"nearest_O_Å": 1.004, "next_O_Å": 2.8, "between_those_O_Å": 3.06, "nearest_O's_metals": "Zn at 2.08 Å (4 O), In at 2.17 Å (5 O), In at 2.26 Å (5 O)", "other_H_Å": 1.486, "Bader_charge_e": 0.57}, {"nearest_O_Å": 2.48, "its_metals": "Zn at 1.73 Å (4 O), Zn at 1.99 Å (4 O)", "other_H_Å": 1.486, "Bader_charge_e": -0.48}]}, "end_over_the_start_eV": {"r²SCAN": 0.14, "HSE06": 0.08, "DD-PBE0": 0.08, "HISS": 0.16, "HSE06, relaxed": 0.07}, "barrier_eV": {"r²SCAN": 0.31, "HSE06": 0.32, "DD-PBE0": 0.33, "HISS": 0.44, "HSE06, relaxed": 0.32}, "barrier's_range_across_methods": {"eV": 0.13, "percent_of_their_mean": 37}, "zero-point_change_eV": -0.05, "rates": {"100 °C": {"prefactor_THz": 12.0, "log10_of_the_rate_per_second": {"r²SCAN": 8.9, "HSE06": 8.8, "DD-PBE0": 8.7, "HISS": 7.2, "HSE06, relaxed": 8.8}, "range_in_decades": 1.7, "H's_rate_over_D's": 2.8}, "250 °C": {"prefactor_THz": 5.2, "log10_of_the_rate_per_second": {"r²SCAN": 9.7, "HSE06": 9.6, "DD-PBE0": 9.6, "HISS": 8.5, "HSE06, relaxed": 9.7}, "range_in_decades": 1.2, "H's_rate_over_D's": 2.4}, "400 °C": {"prefactor_THz": 3.2, "log10_of_the_rate_per_second": {"r²SCAN": 10.2, "HSE06": 10.1, "DD-PBE0": 10.1, "HISS": 9.2, "HSE06, relaxed": 10.1}, "range_in_decades": 0.9, "H's_rate_over_D's": 2.1}}}, {"hop": "from H₂ to one H on metal and a hydroxyl", "saddles_on_the_way": 1, "H_moves_Å": [0.88, 1.09], "film's_change": {"furthest_move": "Zn by 0.36 Å", "bonds_broken": "1 Zn–O"}, "saddle": {"its_unstable_mode_moves_most": "H", "hydrogen": [{"nearest_O_Å": 2.265, "its_metals": "Zn at 1.89 Å (4 O)", "other_H_Å": 0.957, "Bader_charge_e": -0.4}, {"nearest_O_Å": 1.309, "next_O_Å": 2.58, "between_those_O_Å": 2.96, "nearest_O's_metals": "Zn at 2.06 Å (4 O), In at 2.18 Å (6 O), Zn at 2.25 Å (4 O)", "other_H_Å": 0.957, "Bader_charge_e": 0.36}], "atoms_within_3.5_Å_of_the_moving_H_xyz": "H 0.00 0.00 0.00; H 0.19 -0.53 -0.77; O -0.24 0.81 1.00; Zn -0.08 2.17 -0.77; O -1.48 -1.88 0.96; In -0.44 -0.74 2.53; Zn 0.01 -0.37 -2.65; Zn -2.20 1.38 0.76; Zn -0.62 -2.69 -0.61; O 0.90 1.55 -2.29; O 2.97 -0.86 0.69; In 2.52 0.95 1.74; O -2.06 2.27 -0.99; O -1.10 -2.07 -2.52", "imaginary_wavenumber_cm⁻¹": 785}, "end": {"hydrogen_is": "one H on metal and a hydroxyl", "hydrogen": [{"nearest_O_Å": 2.498, "its_metals": "Zn at 1.72 Å (4 O), Zn at 1.94 Å (4 O)", "other_H_Å": 1.504, "Bader_charge_e": -0.48}, {"nearest_O_Å": 0.997, "next_O_Å": 2.5, "between_those_O_Å": 2.88, "nearest_O's_metals": "Zn at 2.09 Å (4 O), In at 2.21 Å (6 O), Zn at 2.42 Å (4 O)", "other_H_Å": 1.504, "Bader_charge_e": 0.56}]}, "end_over_the_start_eV": {"r²SCAN": 0.23, "HSE06": 0.15, "DD-PBE0": 0.16, "HISS": 0.22, "HSE06, relaxed": 0.15}, "barrier_eV": {"r²SCAN": 0.52, "HSE06": 0.53, "DD-PBE0": 0.54, "HISS": 0.66, "HSE06, relaxed": 0.53}, "barrier's_range_across_methods": {"eV": 0.15, "percent_of_their_mean": 27}, "zero-point_change_eV": -0.06, "rates": {"100 °C": {"prefactor_THz": 75.0, "log10_of_the_rate_per_second": {"r²SCAN": 6.9, "HSE06": 6.7, "DD-PBE0": 6.6, "HISS": 4.9, "HSE06, relaxed": 6.7}, "range_in_decades": 2.0, "H's_rate_over_D's": 3.0}, "250 °C": {"prefactor_THz": 31.0, "log10_of_the_rate_per_second": {"r²SCAN": 8.5, "HSE06": 8.4, "DD-PBE0": 8.3, "HISS": 7.1, "HSE06, relaxed": 8.3}, "range_in_decades": 1.4, "H's_rate_over_D's": 2.4}, "400 °C": {"prefactor_THz": 19.0, "log10_of_the_rate_per_second": {"r²SCAN": 9.4, "HSE06": 9.3, "DD-PBE0": 9.2, "HISS": 8.3, "HSE06, relaxed": 9.3}, "range_in_decades": 1.1, "H's_rate_over_D's": 2.1}}}, {"hop": "H₂ moves to another place", "saddles_on_the_way": 2, "H_moves_Å": [4.79, 5.66], "film's_change": {"furthest_move": "In by 0.14 Å"}, "saddle": {"its_unstable_mode_moves_most": "H", "hydrogen": [{"nearest_O_Å": 2.149, "its_metals": "Zn at 1.83 Å (3 O)", "other_H_Å": 0.794, "Bader_charge_e": -0.15}, {"nearest_O_Å": 1.591, "its_metals": "Zn at 1.93 Å (3 O)", "other_H_Å": 0.794, "Bader_charge_e": 0.15}], "atoms_within_3.5_Å_of_the_moving_H_xyz": "H 0.00 0.00 0.00; H -0.18 0.49 0.59; Zn -1.58 -0.82 0.43; O 0.14 -2.14 -0.14; O -0.45 1.77 1.51; O -1.03 0.11 -2.14; Zn 1.98 -1.45 0.07; Zn -0.34 -1.68 -2.04; O 2.48 0.16 0.99; O -2.73 0.76 0.20; Zn -1.67 2.43 0.20; O 1.56 2.38 -0.82; In 1.59 2.14 1.32", "imaginary_wavenumber_cm⁻¹": 257}, "end": {"hydrogen_is": "H₂", "hydrogen": [{"nearest_O_Å": 2.2, "its_metals": "In at 2.30 Å (5 O)", "other_H_Å": 0.76, "Bader_charge_e": 0.07}, {"nearest_O_Å": 2.422, "its_metals": "In at 2.27 Å (5 O)", "other_H_Å": 0.76, "Bader_charge_e": -0.08}]}, "end_over_the_start_eV": {"r²SCAN": 0.27, "HSE06": 0.26, "DD-PBE0": 0.26, "HISS": 0.27, "HSE06, relaxed": 0.26}, "barrier_eV": {"r²SCAN": 1.36, "HSE06": 1.37, "DD-PBE0": 1.37, "HISS": 1.38, "HSE06, relaxed": 1.37}, "barrier's_range_across_methods": {"eV": 0.02, "percent_of_their_mean": 1}, "zero-point_change_eV": 0.05, "rates": {"100 °C": {"prefactor_THz": 2.2, "log10_of_the_rate_per_second": {"r²SCAN": -6.1, "HSE06": -6.2, "DD-PBE0": -6.2, "HISS": -6.3, "HSE06, relaxed": -6.2}, "range_in_decades": 0.2, "H's_rate_over_D's": 1.1}, "250 °C": {"prefactor_THz": 2.8, "log10_of_the_rate_per_second": {"r²SCAN": -0.7, "HSE06": -0.7, "DD-PBE0": -0.8, "HISS": -0.8, "HSE06, relaxed": -0.8}, "range_in_decades": 0.2, "H's_rate_over_D's": 1.3}, "400 °C": {"prefactor_THz": 3.0, "log10_of_the_rate_per_second": {"r²SCAN": 2.3, "HSE06": 2.2, "DD-PBE0": 2.2, "HISS": 2.1, "HSE06, relaxed": 2.2}, "range_in_decades": 0.1, "H's_rate_over_D's": 1.3}}}]}], "note_on_the_runs": "A run of rough relaxations has up to four, with the time of all and the steps of the longest.", "run_times": ["rough r²SCAN relaxations of a search, in our DFT code, 9 runs (164 atoms): 98 to 575 s each on 8 vCPUs (AMD EPYC).", "rough r²SCAN bands, with their saddles and descents, in our DFT code, 27 runs (164 atoms): 205 to 2,045 s each on 8 vCPUs (AMD EPYC, Intel Xeon).", "r²SCAN saddle search and single point, in our DFT code, 3 runs (164 atoms): 170 to 226 s each on 8 vCPUs (AMD EPYC, Intel Xeon).", "single points in HSE06, DD-PBE0, HISS, with the search for lower states, in our DFT code, 6 runs (164 atoms): 35 to 39 s each on one H200.", "HSE06 saddle search and single point, in our DFT code, 3 runs (164 atoms): 25 to 27 s each on one H200.", "r²SCAN relaxation and single point, in our DFT code, 3 runs (164 atoms): 149 to 219 s each on 8 vCPUs (AMD EPYC, Intel Xeon).", "HSE06 relaxation and single point, in our DFT code, 3 runs (164 atoms): 19 to 27 s each on one H200.", "the whole cell's rough r²SCAN force constants, by finite differences, in our DFT code, 3 runs (164 atoms): 152 to 158 s each on one H200.", "the whole cell's rough r²SCAN force constants, by finite differences, in our DFT code (164 atoms): 175 s on one H100."]}